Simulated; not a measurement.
{"series": "Competing phases: rock-salt MgO with n times 1 Ca for Mg, with its cations in a quasi-random order, stress-free", "what_changes": "the share", "about": "These values are gathered from the members' own records, and the series may have further members that aren't given here. A pair of members is compared in the methods that have both. The methods disagree on it if two put it in opposite orders, each by more than any stated margin, and it's otherwise too close to tell if one is within that margin. Signs are counted likewise. A percentage is null where the mean size is within the margin. Agreement between methods doesn't show that they're right.", "quantities": [{"quantity": "its energy over the compounds into which it could split, in meV per formula unit", "methods_and_checks": ["DFT in VASP at 0 K, in small ordered cells, from structures that the learned potential PET-MAD proposed. Each functional has its own relaxations, but for HSE06, which is on the r²SCAN+rVV10 structures. For such cells it has no check against measurements. A doped cell is one arrangement in one shape of cell, either of which can decide the sign of a change."], "members": [{"member": "n = 1 in 16 formula units, Mg₁₅CaO₁₆", "r²SCAN+rVV10": 64.2, "PBEsol": 52.1, "LDA": 54.6, "HSE06": 62.3}, {"member": "n = 2 in 16 formula units, Mg₁₄Ca₂O₁₆", "r²SCAN+rVV10": 109.6, "PBEsol": 89.2, "LDA": 93.1, "HSE06": 106.6}, {"member": "n = 4 in 16 formula units, Mg₁₂Ca₄O₁₆", "note": "As the cell repeats, its added Ca atoms form endless rows of sites under 4 Å apart.", "r²SCAN+rVV10": 182.9, "PBEsol": 150.0, "LDA": 156.4, "HSE06": 178.1}, {"member": "n = 8 in 16 formula units, Mg₈Ca₈O₁₆", "note": "As the cell repeats, its added Ca atoms form an endless network of sites under 4 Å apart.", "r²SCAN+rVV10": 239.5, "PBEsol": 198.6, "LDA": 207.3, "HSE06": 234.3}], "agreement": {"margin": 1.5, "all methods": {"on_each_member's_sign": {"agree": 4, "disagree": 0}, "on_each_pair's_order": {"agree": 6, "disagree": 0}}, "PBEsol against r²SCAN+rVV10": {"on_each_member's_sign": {"agree": 4, "disagree": 0}, "on_each_pair's_order": {"agree": 6, "disagree": 0}, "mean_difference": -26.6, "mean_absolute_difference_as_percent_of_the_mean_size": 17.8, "mean_absolute_difference_in_changes_between_members_as_percent_of_their_mean_size": 16.5}, "LDA against r²SCAN+rVV10": {"on_each_member's_sign": {"agree": 4, "disagree": 0}, "on_each_pair's_order": {"agree": 6, "disagree": 0}, "mean_difference": -21.2, "mean_absolute_difference_as_percent_of_the_mean_size": 14.2, "mean_absolute_difference_in_changes_between_members_as_percent_of_their_mean_size": 13.0}, "HSE06 against r²SCAN+rVV10": {"on_each_member's_sign": {"agree": 4, "disagree": 0}, "on_each_pair's_order": {"agree": 6, "disagree": 0}, "mean_difference": -3.73, "mean_absolute_difference_as_percent_of_the_mean_size": 2.5, "mean_absolute_difference_in_changes_between_members_as_percent_of_their_mean_size": 2.0}}}]}